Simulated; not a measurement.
{"formula": "Y2SiAt2", "space_group": "R-3m", "property": "band gap", "method": {"name": "HSE06, without phonons or spin–orbit coupling, but for the values that name the coupling", "program": "dft", "known_error": "We have no test against measurement on compounds of Po or At, and in our tests on 56 of Tl, Pb or Bi, HSE06 without spin–orbit coupling missed the measured gap by 0.5 eV on average, and was usually too wide."}, "notes": ["The change that spin–orbit coupling makes to the gap is from HSE06 made self-consistent with it.", "The gap with the coupling is the one to compare with measurement.", "In our tests on 16 gaps under 4 eV, HSE06 with the coupling was 0.2 eV narrower than measured on average, and it can be 1 eV narrower in an ionic crystal.", "Coordinates of k are in the reciprocal axes of the conventional cell.", "The remaining notes are on the crystal's structure and ground state.", "Nearly all the compounds of At from which the hull is built are copies of like elements' compounds, so a missing competing phase is likelier than usual.", "Spin–orbit coupling, left out unless a result names it, is strong in At. In our r²SCAN tests it raised four astatides' formation energies by 0.2 eV per At atom, lowered KAtF₄'s by as much, and narrowed the astatides' gaps by up to 0.9 eV."], "caution": "Some of these results are doubtful; see the notes after them.", "structure": {"cell": {"a": 4.244, "c": 32.411}, "sites": [["Y", "6c", 0, 0, 0.3807], ["Si", "3a", 0, 0, 0], ["At", "6c", 0, 0, 0.2207]], "relaxed_in": "r²SCAN+rVV10", "starting_structure": "a guess, made by putting other elements into another crystal's structure, with its cell estimated from like compounds, by learned potentials and a fit to DFT's volumes"}, "values": {"band_gap_eV": 0.46, "gap_type": "indirect", "valence_top_at": "Γ", "conduction_bottom_at": "zone-boundary point k = (0.5, 0, 0.5)", "least_direct_gap_eV": 0.94, "least_direct_gap_at": "zone-boundary point k = (0.5, 0, 0.5)", "band_gap_with_spin_orbit_eV": 0.07, "least_direct_gap_with_spin_orbit_eV": 0.9}, "ground_state": {"method": "r²SCAN+rVV10", "program": "dft", "energy_above_hull_meV_per_atom": 0, "band_gap_eV": 0.25, "band_gap_with_spin_orbit_eV": 0.0, "magnetic_order": "none"}, "notes_on_the_results": {"notes": ["In so narrow a gap the coupling may have inverted the bands, which this calculation doesn't check.", "The remaining notes are on the crystal's structure and ground state.", "Spin–orbit coupling takes the ground state's density of states at the Fermi level from 0.00 to 0.06 per eV per atom."]}, "run_times": {"this_property": ["HSE06 single point with band energies, 2 runs (5 atoms, 100 k-points): 40 s (bands at 2 k-points) and 40 s (bands at 6 k-points) on 16 vCPUs.", "HSE06+SOC single point with band energies, 2 runs (5 atoms, 100 k-points): 3.1 min (bands at 1 k-point) and 9.6 min (bands at 6 k-points) on 16 vCPUs (Intel Xeon).", "Together these used 3.8 vCPU-hours."]}}